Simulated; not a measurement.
{"material": "Pnma Ca₂GeO₄(101) on R-3 CrGeTe₃(0001)", "family": "junctions of semiconductors and insulators", "design": {"substrate": "CrGeTe3", "film": "Ca2GeO4", "fit": 1}, "method": "One abrupt interface between two stoichiometric slabs in vacuum, at 0 K, with the film strained to the substrate. Indices are on the axes of each space group's standard setting. Each crystal was relaxed beforehand in r²SCAN+rVV10 in VASP. The learned potential PET-MAD ranked its faces and endings, and with D3 chose the arrangement, and but for magnetic metals and some other magnets set the film's thinning and inner displacements and each slab's far face, which DFT holds as they are. r²SCAN+rVV10 in our DFT code (PAW, 480 eV, dipole correction) relaxed up to 6 Å on each side of the interface, and the same atoms of each slab alone, for up to three pairs of endings. The values are those of the pair with the highest work of separation less the cost of its two cuts, which is the potential's less what the bare slabs gain in DFT. Band edges are those of the unstrained bulk crystals in HSE06, plus any spin–orbit shift, lined up by the atoms' potentials in each slab's middle, and followed to the interface along any field there. The spin–orbit shifts of CrGeTe₃ are HSE06's own, on that build. They're how far the whole zone's edges move, against the mean potential, when the coupling is turned on. The spin–orbit shifts of Ca₂GeO₄ are from r²SCAN in VASP.", "check_against_measurements": {"summary": "The valence offsets were compared with published measurements on 103 pairs, whatever face was measured, and the conduction offsets on 40, many of them derived from measured gaps. They were 0.91 and 0.93 eV off (root mean square). Half of the valence offsets were within 0.38 eV, but 19 missed by over 1 eV, and the worst by 3.9 eV. Sorted afterwards, those with a face that is said to be made neutral by a partly filled plane, or with a warning of a field, did no better than predicting no change, and those with a gap of over 6 eV were about 1.2 eV off. The work and the dipole are unchecked. About a fifth of the library was added after this comparison: most of its magnets, ordered alloys and semimetals, every crystal of over 24 atoms, and those with Pr, Nd or a noble gas.", "properties": {"valence offset": {"bar": "missed, with a mean error in a change of 0.92 eV, against a bar of 0.35 and 1.76 for predicting no change", "least_change_taken_as_resolved": "0.95 eV"}, "conduction offset": {"bar": "missed, with a mean error in a change of 0.70 eV, against a bar of 0.35 and 1.42 for predicting no change", "least_change_taken_as_resolved": "0.95 eV"}}}, "known_limit": "Our DFT code often warns that a k-mesh, which is shifted off Γ, lacks the crystal's symmetry. For 107 bulk crystals with that warning, the HSE06 gaps were within 0.1 eV of VASP's. Its effect on the slabs is untested.", "warnings": ["HSE06 can miss a magnet's gap by over 1 eV. It makes those of iron(III)'s and chromium(III)'s oxides too wide, and those of manganese(II)'s compounds too narrow.", "Only those faces of Ca₂GeO₄ that have small cells were tried, so it may have one of lower energy.", "Nothing tests how far the two crystals would react in time, or whether this interface could be grown. Other faces, endings or oxygen contents can give very different values."], "caution": "Some of these results are doubtful; see the notes after them.", "substrate": {"formula": "CrGeTe3", "space_group": "R-3", "lattice_lengths_A": [6.875, 6.875, 20.793], "face": "(0001)", "cells_in_the_ending": 1, "outer_planes_before_relaxing": "Te₃, Ge at 0.5 Å, Cr₂ at 1.7 Å, Ge at 2.9 Å", "on_the_relaxed_bare_face": "each element's outermost atom lies at a depth of 0.0 Å for Te, 0.5 Å for Ge and 1.7 Å for Cr", "hse06_gap_eV": 0.55, "r2scan_rvv10_gap_without_spin_orbit_coupling_eV": 0.65, "spin_orbit_coupling_included": true, "bare_ionisation_energy_eV": 5.11, "bare_electron_affinity_eV": 4.56}, "film": {"formula": "Ca2GeO4", "space_group": "Pnma", "lattice_lengths_A": [11.354, 6.769, 5.237], "face": "(101)", "cells_in_the_ending": 1, "outer_planes_before_relaxing": "Ca₂, O₃ at 0.6 Å, Ca₂O at 1.3 Å, GeO₂ at 1.6 Å (the cut goes through a plane of Ca₄, and leaves it partly filled, with Ca₂)", "on_the_relaxed_bare_face": "each element's outermost atom lies at a depth of 0.0 Å for Ca, 0.3 Å for O and 1.2 Å for Ge", "note": "The lattice lengths are the unstrained crystal's, and the bare levels the strained film's.", "hse06_gap_eV": 5.45, "r2scan_rvv10_gap_without_spin_orbit_coupling_eV": 4.23, "spin_orbit_coupling_included": true, "bare_ionisation_energy_eV": 5.45, "bare_electron_affinity_eV": 0.0}, "fit": "1 cell of Ca₂GeO₄(101) on 2 of CrGeTe₃(0001), with [010] along [2-1-10], in 81.9 Å² and 192 atoms; the film is strained by +1.6% and −4.8% in the plane and +1.2% along its normal", "values": {"valence_offset_eV": -0.97, "conduction_offset_eV": 3.93, "work_of_separation_J_per_m2": 0.37, "shortest_distance_across_A": 3.26, "interface_dipole_eV": -0.63, "alignment": "straddling (type I), with the lower conduction edge in CrGeTe₃ and the higher valence edge in CrGeTe₃"}, "standard_errors": {}, "definitions": {"valence_offset_eV": "The film's valence edge less the substrate's.", "conduction_offset_eV": "The film's conduction edge less the substrate's.", "work_of_separation_J_per_m2": "The energy to part the interface into two relaxed slabs, with the film still strained.", "shortest_distance_across_A": "The shortest distance between an atom of the substrate and one of the film.", "interface_dipole_eV": "How far joining raises the film's levels against the substrate's, from where a common vacuum level puts them."}, "search": ["the learned potential PET-MAD, with D3's dispersion, relaxed 32 placings, and has a work of separation of 0.45 J/m² for this one", "CrGeTe₃ ends, before relaxing and in one cell of its face, in Te₃, Ge at 0.5 Å, Cr₂ at 1.7 Å, Ge at 2.9 Å", "Ca₂GeO₄ ends, before relaxing and in one cell of its face, in Ca₂, O₃ at 0.6 Å, Ca₂O at 1.3 Å, GeO₂ at 1.6 Å (the cut goes through a plane of Ca₄, and leaves it partly filled, with Ca₂)", "the potential has no spin, and was given Al in place of Cr", "in the search, magnetic CrGeTe₃ kept its bulk's structure throughout"], "other_endings": [], "bonding": "shortest distance across 3.26 Å (O–Te, the film's atom first); contacts within 1.17 times their covalent radii and 0.7 Å of both atoms' shortest: Ca–Te 4.9 per nm² at 3.33–3.47 Å", "magnetism": ["bulk CrGeTe₃ is ferromagnetic, with 3.3 µB on Cr and 3.0 µB for each formula unit, which came lowest from 8 collinear starts in VASP's r²SCAN before it was relaxed, though another nearly ties with it; longer and non-collinear orders weren't tried, and the real crystal's may differ", "in our DFT code's spheres, which differ from VASP's, its magnetic atoms nearest the interface have 3.2 µB on Cr, against 3.2 µB on Cr at the bare face; inside the slab they have 3.2 µB on Cr", "CrGeTe₃'s spin–orbit shifts are for one arbitrary direction of its spins", "with spins started as in the bulk, the joined cell has 48.0 µB, and its parts 48.0"], "moments_of_the_structures_atoms_bohr_magnetons": [-0.09, -0.09, -0.09, 0.03, 3.2, 3.19, 0.03, -0.09, -0.09, -0.09, -0.09, -0.09, -0.09, 0.03, 3.2, 3.2, 0.03, -0.09, -0.09, -0.09, -0.09, -0.09, -0.09, 0.03, 3.2, 3.2, 0.03, -0.09, -0.09, -0.09, -0.1, -0.1, -0.09, 0.03, 3.22, 3.19, 0.03, -0.09, -0.09, -0.1, -0.09, -0.09, -0.09, 0.03, 3.2, 3.19, 0.03, -0.09, -0.09, -0.09, -0.09, -0.09, -0.09, 0.03, 3.2, 3.2, 0.03, -0.09, -0.09, -0.09, -0.09, -0.09, -0.09, 0.03, 3.2, 3.2, 0.03, -0.09, -0.09, -0.09, -0.1, -0.1, -0.1, 0.03, 3.2, 3.2, 0.03, -0.09, -0.08, -0.1, -0.0, 0.0, 0.0, -0.0, -0.0, -0.0, 0.0, -0.0, 0.0, -0.0, 0.0, -0.0, -0.0, -0.0, 0.0, -0.0, -0.0, 0.0, 0.0, -0.0, -0.0, -0.0, -0.0, -0.0, -0.0, -0.0, -0.0, -0.0, 0.0, -0.0, 0.0, 0.0, 0.0, 0.0, -0.0, -0.0, 0.0, -0.0, -0.0, 0.0, 0.0, 0.0, 0.0, -0.0, -0.0, 0.0, -0.0, -0.0, -0.0, -0.0, -0.0, -0.0, -0.0, -0.0, -0.0, 0.0, 0.0, -0.0, -0.0, -0.0, 0.0, 0.0, -0.0, -0.0, -0.0, -0.0, -0.0, -0.0, -0.0, 0.0, -0.0, -0.0, -0.0, 0.0, -0.0, -0.0, 0.0, -0.0, -0.0, -0.0, -0.0, -0.0, -0.0, -0.0, -0.0, -0.0, -0.0, -0.0, -0.0, -0.0, -0.0, 0.0, -0.0, -0.0, -0.0, -0.0, -0.0, -0.0, -0.0, -0.0, -0.0, -0.0, -0.0, -0.0, -0.0, 0.0, -0.01, -0.01, -0.01, -0.03, -0.0, -0.0], "structure": {"cell_A": [[6.875, 0.0, 0.0], [0.0, 11.908, 0.0], [0.0, 0.0, 60.48]], "symbols": "Te Te Te Ge Cr Cr Ge Te Te Te Te Te Te Ge Cr Cr Ge Te Te Te Te Te Te Ge Cr Cr Ge Te Te Te Te Te Te Ge Cr Cr Ge Te Te Te Te Te Te Ge Cr Cr Ge Te Te Te Te Te Te Ge Cr Cr Ge Te Te Te Te Te Te Ge Cr Cr Ge Te Te Te Te Te Te Ge Cr Cr Ge Te Te Te Ca Ca O O O O Ca Ca O O Ge O O Ge Ge O O Ge O O Ca Ca O O O O Ca Ca Ca Ca O O O O Ca Ca O O Ge O O Ge Ge O O Ge O O Ca Ca O O O O Ca Ca Ca Ca O O O O Ca Ca O O Ge O O Ge Ge O O Ge O O Ca Ca O O O O Ca Ca Ca Ca O O O O Ca Ca O O Ge O O Ge Ge O O Ge O O Ca Ca O O O O Ca Ca", "substrate_atoms": 80, "positions_from_the_learned_potential_A": [[2.15, 0.2, 7.46], [5.62, 1.76, 7.46], [2.54, 3.99, 7.46], [6.88, 3.97, 8.0], [3.44, 1.98, 9.16], [6.88, 0.0, 9.21], [6.88, 3.97, 10.38], [1.29, 1.78, 10.91], [4.69, 0.22, 10.91], [4.34, 3.95, 10.91], [2.15, 4.17, 14.39], [5.62, 5.73, 14.39], [5.97, 2.0, 14.39], [3.44, 1.98, 14.93], [3.44, 5.95, 16.1], [6.88, 3.97, 16.14], [3.44, 1.98, 17.31], [1.29, 5.75, 17.84], [4.69, 4.19, 17.84], [0.9, 1.96, 17.84], [5.59, 2.19, 21.32], [2.19, 3.75, 21.32], [2.54, 0.02, 21.32], [3.44, 5.95, 21.86], [0.0, 3.97, 23.03], [3.44, 1.98, 23.07], [3.44, 5.95, 24.24], [4.72, 3.77, 24.77], [1.25, 2.21, 24.77], [0.9, 5.93, 24.77], [2.15, 0.2, 28.25], [5.62, 1.76, 28.25], [2.54, 3.99, 28.25], [6.88, 3.97, 28.79], [3.44, 1.98, 29.96], [6.88, 0.0, 30.0], [6.88, 3.97, 31.17], [1.29, 1.78, 31.71], [4.69, 0.22, 31.71], [4.34, 3.95, 31.71], [5.59, 6.16, 7.46], [2.19, 7.72, 7.46], [5.97, 9.94, 7.46], [3.44, 9.92, 8.0], [0.0, 7.94, 9.16], [3.44, 5.95, 9.21], [3.44, 9.92, 10.38], [4.72, 7.74, 10.91], [1.25, 6.18, 10.91], [0.9, 9.9, 10.91], [5.59, 10.12, 14.39], [2.19, 11.69, 14.39], [2.54, 7.96, 14.39], [6.88, 7.94, 14.93], [0.0, 11.91, 16.1], [3.44, 9.92, 16.14], [6.88, 7.94, 17.31], [4.72, 11.71, 17.84], [1.25, 10.15, 17.84], [4.34, 7.92, 17.84], [2.15, 8.14, 21.32], [5.62, 9.7, 21.32], [5.97, 5.97, 21.32], [6.88, 11.91, 21.86], [3.44, 9.92, 23.03], [6.88, 7.94, 23.07], [6.88, 11.91, 24.24], [1.29, 9.72, 24.77], [4.69, 8.16, 24.77], [4.34, 11.89, 24.77], [5.59, 6.16, 28.25], [2.19, 7.72, 28.25], [5.97, 9.94, 28.25], [3.44, 9.92, 28.79], [0.0, 7.94, 29.96], [3.44, 5.95, 30.0], [3.44, 9.92, 31.17], [4.72, 7.74, 31.71], [1.25, 6.18, 31.71], [0.9, 9.9, 31.71], [6.63, 10.43, 52.99], [6.18, 4.24, 53.02], [2.5, 1.84, 52.74], [6.45, 2.09, 52.71], [1.13, 8.9, 52.57], [4.82, 9.32, 52.28], [4.43, 1.24, 51.87], [4.53, 7.25, 51.49], [4.64, 4.94, 51.65], [1.04, 4.21, 51.82], [1.15, 2.42, 51.85], [3.24, 11.42, 50.93], [6.02, 11.41, 51.11], [1.13, 8.17, 51.02], [4.6, 10.35, 50.84], [2.52, 7.17, 50.6], [6.62, 7.12, 50.66], [4.57, 4.21, 50.06], [4.56, 2.44, 50.05], [1.12, 1.92, 50.13], [1.2, 11.47, 49.89], [1.14, 5.34, 49.85], [1.1, 9.25, 49.61], [4.6, 9.4, 49.36], [3.17, 4.55, 49.05], [5.97, 4.54, 49.03], [6.31, 8.15, 48.47], [6.3, 2.24, 48.53], [2.83, 2.24, 48.52], [2.82, 8.19, 48.46], [2.53, 11.86, 47.91], [6.61, 11.86, 47.93], [1.14, 6.75, 47.8], [4.56, 7.13, 47.36], [4.56, 10.97, 47.22], [4.56, 4.92, 47.1], [4.56, 2.56, 46.94], [1.13, 2.1, 46.94], [1.13, 0.33, 46.91], [3.14, 9.21, 46.34], [5.99, 9.2, 46.34], [1.13, 6.0, 46.24], [4.56, 8.23, 45.96], [2.55, 5.03, 45.86], [6.57, 5.03, 45.86], [4.56, 1.99, 45.29], [4.56, 0.22, 45.26], [1.13, 11.67, 45.26], [1.13, 9.31, 45.1], [1.13, 3.26, 44.98], [1.13, 7.1, 44.84], [4.56, 7.49, 44.39], [3.17, 2.37, 44.27], [5.96, 2.37, 44.27], [6.28, 6.07, 43.69], [6.28, 0.12, 43.69], [2.85, 0.12, 43.69], [2.84, 6.07, 43.69], [2.52, 9.77, 43.12], [6.6, 9.77, 43.12], [1.13, 4.65, 43.0], [4.56, 5.04, 42.55], [4.56, 8.88, 42.4], [4.56, 2.83, 42.29], [4.56, 0.47, 42.13], [1.13, 0.01, 42.13], [1.13, 10.15, 42.1], [3.14, 7.12, 41.53], [5.99, 7.11, 41.53], [1.13, 3.91, 41.42], [4.56, 6.14, 41.15], [2.55, 2.94, 41.05], [6.57, 2.94, 41.05], [4.56, 11.81, 40.48], [4.56, 10.04, 40.45], [1.13, 9.58, 40.45], [1.13, 7.22, 40.29], [1.13, 1.17, 40.17], [1.13, 5.02, 40.03], [4.57, 5.37, 39.6], [3.17, 0.28, 39.47], [5.97, 0.28, 39.49], [6.27, 3.94, 38.92], [6.27, 9.91, 38.84], [2.87, 9.91, 38.82], [2.87, 3.98, 38.9], [2.53, 7.61, 38.38], [6.6, 7.6, 38.36], [1.17, 2.65, 38.12], [4.55, 2.88, 37.83], [4.58, 6.78, 37.52], [4.64, 0.67, 37.46], [4.56, 10.21, 37.25], [1.12, 9.7, 37.34], [1.13, 7.93, 37.34], [3.19, 4.98, 36.72], [5.98, 4.95, 36.8], [1.17, 1.75, 36.6], [4.59, 3.94, 36.39], [2.59, 0.7, 36.29], [6.7, 0.68, 36.5], [4.57, 9.69, 35.53], [4.45, 7.92, 35.59], [1.19, 7.2, 35.76], [1.09, 4.92, 35.81], [0.99, 10.88, 35.48], [1.38, 2.82, 35.19], [4.67, 3.13, 34.9], [3.01, 10.03, 34.66], [5.9, 10.27, 34.62], [2.7, 7.87, 34.33], [3.18, 1.71, 34.39]], "relaxed_positions_A": [[2.15, 0.2, 7.46], [5.62, 1.76, 7.46], [2.54, 3.99, 7.46], [6.88, 3.97, 8.0], [3.44, 1.98, 9.16], [6.88, 0.0, 9.21], [6.88, 3.97, 10.38], [1.29, 1.78, 10.91], [4.69, 0.22, 10.91], [4.34, 3.95, 10.91], [2.15, 4.17, 14.39], [5.62, 5.73, 14.39], [5.97, 2.0, 14.39], [3.44, 1.98, 14.93], [3.44, 5.95, 16.1], [6.88, 3.97, 16.14], [3.44, 1.98, 17.31], [1.29, 5.75, 17.84], [4.69, 4.19, 17.84], [0.9, 1.96, 17.84], [5.59, 2.19, 21.32], [2.19, 3.75, 21.32], [2.54, 0.02, 21.32], [3.44, 5.95, 21.86], [0.0, 3.97, 23.03], [3.44, 1.98, 23.07], [3.44, 5.95, 24.24], [4.72, 3.77, 24.77], [1.25, 2.21, 24.77], [0.9, 5.93, 24.77], [2.16, 0.19, 28.26], [5.63, 1.76, 28.26], [2.53, 3.98, 28.26], [6.88, 3.97, 28.82], [3.44, 1.98, 29.96], [6.88, -0.02, 30.0], [6.85, 3.94, 31.21], [1.26, 1.75, 31.69], [4.71, 0.21, 31.74], [4.32, 3.98, 31.71], [5.59, 6.16, 7.46], [2.19, 7.72, 7.46], [5.97, 9.94, 7.46], [3.44, 9.92, 8.0], [0.0, 7.94, 9.16], [3.44, 5.95, 9.21], [3.44, 9.92, 10.38], [4.72, 7.74, 10.91], [1.25, 6.18, 10.91], [0.9, 9.9, 10.91], [5.59, 10.12, 14.39], [2.19, 11.69, 14.39], [2.54, 7.96, 14.39], [6.88, 7.94, 14.93], [0.0, 11.91, 16.1], [3.44, 9.92, 16.14], [6.88, 7.94, 17.31], [4.72, 11.71, 17.84], [1.25, 10.15, 17.84], [4.34, 7.92, 17.84], [2.15, 8.14, 21.32], [5.62, 9.7, 21.32], [5.97, 5.97, 21.32], [6.88, 11.91, 21.86], [3.44, 9.92, 23.03], [6.88, 7.94, 23.07], [6.88, 11.91, 24.24], [1.29, 9.72, 24.77], [4.69, 8.16, 24.77], [4.34, 11.89, 24.77], [5.61, 6.16, 28.26], [2.18, 7.74, 28.26], [5.97, 9.93, 28.27], [3.44, 9.93, 28.86], [0.01, 7.95, 29.98], [3.45, 5.96, 29.97], [3.42, 9.93, 31.25], [4.73, 7.73, 31.71], [1.26, 6.15, 31.7], [0.88, 9.9, 31.77], [6.63, 10.41, 52.98], [6.18, 4.22, 53.01], [2.5, 1.83, 52.73], [6.46, 2.08, 52.71], [1.14, 8.89, 52.56], [4.82, 9.31, 52.27], [4.44, 1.23, 51.86], [4.53, 7.23, 51.49], [4.65, 4.93, 51.64], [1.04, 4.19, 51.81], [1.16, 2.41, 51.84], [3.25, 11.4, 50.92], [6.03, 11.4, 51.1], [1.13, 8.16, 51.01], [4.6, 10.34, 50.83], [2.52, 7.16, 50.59], [6.62, 7.11, 50.65], [4.58, 4.2, 50.05], [4.56, 2.43, 50.04], [1.13, 1.91, 50.12], [1.2, 11.45, 49.88], [1.14, 5.33, 49.84], [1.11, 9.24, 49.6], [4.6, 9.39, 49.35], [3.18, 4.53, 49.04], [5.97, 4.52, 49.02], [6.31, 8.14, 48.46], [6.31, 2.23, 48.52], [2.83, 2.23, 48.51], [2.82, 8.18, 48.45], [2.53, 11.85, 47.9], [6.61, 11.85, 47.92], [1.14, 6.74, 47.79], [4.57, 7.11, 47.35], [4.57, 10.96, 47.21], [4.57, 4.91, 47.09], [4.57, 2.55, 46.93], [1.13, 2.09, 46.93], [1.13, 0.32, 46.9], [3.14, 9.19, 46.33], [6.0, 9.19, 46.33], [1.13, 5.98, 46.23], [4.57, 8.22, 45.96], [2.56, 5.01, 45.85], [6.58, 5.01, 45.85], [4.57, 1.98, 45.28], [4.57, 0.21, 45.25], [1.13, 11.66, 45.25], [1.13, 9.3, 45.09], [1.13, 3.25, 44.97], [1.13, 7.09, 44.83], [4.57, 7.48, 44.38], [3.17, 2.36, 44.26], [5.97, 2.36, 44.26], [6.29, 6.06, 43.68], [6.29, 0.11, 43.68], [2.85, 0.1, 43.69], [2.85, 6.06, 43.68], [2.53, 9.76, 43.11], [6.61, 9.76, 43.11], [1.13, 4.64, 42.99], [4.57, 5.02, 42.54], [4.57, 8.87, 42.39], [4.57, 2.82, 42.28], [4.57, 0.46, 42.12], [1.13, 0.0, 42.12], [1.13, 10.14, 42.09], [3.14, 7.11, 41.52], [6.0, 7.1, 41.52], [1.13, 3.89, 41.42], [4.57, 6.13, 41.14], [2.56, 2.93, 41.04], [6.58, 2.92, 41.04], [4.57, 11.8, 40.47], [4.57, 10.02, 40.44], [1.13, 9.57, 40.44], [1.13, 7.21, 40.28], [1.13, 1.16, 40.16], [1.13, 5.0, 40.02], [4.57, 5.37, 39.58], [3.18, 0.27, 39.45], [5.97, 0.27, 39.47], [6.27, 3.94, 38.93], [6.27, 9.9, 38.86], [2.87, 9.9, 38.84], [2.87, 3.97, 38.92], [2.53, 7.6, 38.35], [6.6, 7.6, 38.34], [1.16, 2.69, 38.07], [4.55, 2.87, 37.8], [4.58, 6.79, 37.53], [4.64, 0.67, 37.49], [4.57, 10.22, 37.21], [1.12, 9.71, 37.32], [1.13, 7.93, 37.33], [3.19, 5.0, 36.71], [5.98, 4.97, 36.8], [1.16, 1.77, 36.57], [4.59, 3.95, 36.39], [2.58, 0.71, 36.28], [6.68, 0.7, 36.45], [4.58, 9.7, 35.5], [4.46, 7.93, 35.57], [1.18, 7.19, 35.75], [1.1, 4.91, 35.86], [0.98, 10.89, 35.49], [1.38, 2.82, 35.14], [4.65, 3.17, 34.86], [3.02, 10.04, 34.62], [5.91, 10.27, 34.56], [2.7, 7.85, 34.36], [3.19, 1.71, 34.41]], "largest_force_eV_per_A": 0.052}, "notes_on_the_results": {"warnings": ["Ca₂GeO₄'s bare levels, and so the dipole, are those of its partly filled plane, and may be far from a real surface's. So may the line-up, where the crystals hardly bond.", "The comparison with measurements had no search of the whole zone, and took every spin–orbit shift from r²SCAN, so it doesn't test how the edges of CrGeTe₃ are found here."]}, "run_times": ["structure search with the learned potential PET-MAD and D3 (192 atoms): 420 s on 16 vCPUs (AMD EPYC).", "r²SCAN+rVV10 potentials and edges of a bulk crystal in our DFT code, 2 runs (10 to 28 atoms): 8 to 16 s each on 16 vCPUs (AMD EPYC).", "HSE06 band edges of a bulk crystal in our DFT code (10 atoms): 57 s on 16 vCPUs (Intel Xeon).", "HSE06 band edges of a bulk crystal in our DFT code (28 atoms): 22 s on 60 vCPUs (AMD EPYC).", "r²SCAN+rVV10 relaxation of a slab in our DFT code, 3 runs (80 to 192 atoms): 51 to 7,903 s each on 16 vCPUs (AMD EPYC, Intel Xeon).", "r²SCAN+rVV10 single point of a slab in our DFT code (192 atoms): 1,017 s on 60 vCPUs (AMD EPYC).", "r²SCAN+rVV10 single point of a slab in our DFT code, 2 runs (80 to 112 atoms): 63 to 84 s each on 16 vCPUs (AMD EPYC, Intel Xeon).", "HSE06 band edges of CrGeTe₃, at listed points and over the zone, in our DFT code (10 atoms): 70 s on 16 vCPUs (AMD EPYC).", "HSE06 band edges of CrGeTe₃ over the zone, without and with spin–orbit coupling, each started from r²SCAN, in our DFT code (10 atoms): 4,321 s on 16 vCPUs (Intel Xeon).", "HSE06 band edges of Ca₂GeO₄, at listed points and over the zone, in our DFT code (28 atoms): 24 s on 16 vCPUs (AMD EPYC)."]}